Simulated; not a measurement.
{"property": "energy of a planar fault in a random alloy", "host": "Ir", "host_structure": "fcc", "alloy": "none", "fault": "midpoint of the slip by 1/6[1 1 -2] on (1 1 1)", "series": ["The midpoint of the slip by 1/6[1 1 -2] on (1 1 1) in fcc Ir(1−x)Rh(x)", "The midpoint of the slip by 1/6[1 1 -2] on (1 1 1) in fcc Ir(1−x)Pt(x)"], "definition": "The energy is the excess over the same cell before it slips, for each unit of area. The midpoint lies at or near the top of the slip's barrier. This is a pure end of the alloys' series, in their cell and settings, which are less converged than those of a pure crystal's own record.", "method": "r²SCAN, with plane waves and PAW, in a leaning periodic cell of 72 atoms with no vacuum, and one fault in its 13 Å. Its volume and atoms were relaxed. After each slip the atoms and the cell's height relaxed again, with each atomic plane's centre held sideways. The plane waves faded out smoothly about a cutoff of 570 eV, with Gaussian smearing of 0.2 eV, and energies are taken to zero width. It was relaxed on 3×3×2 k-points, and its energy is on 6×6×4. The DFT code's search for lower electronic states ran on each final structure, on the coarser mesh, and included magnetic ones. PBEsol and RPBE repeated it as single points on r²SCAN's structures, at 330 and 330 eV. The structures were scaled by 0.996 for PBEsol and 1.011 for RPBE, which brings the pure host to that functional's own volume. There is no spin–orbit coupling, and no vibration or temperature.", "known_errors": "The energy of slip hasn't been checked against measurements. Denser k-meshes moved three metallic alloys' energies by about 2 mJ/m² or less, which is up to a third of a small one. Six pure metals in this short cell were within 3 mJ/m² of their own records, which is 16% for Ag. Dilute cells from different seeds can be alike, and then understate the error. ", "fault_energy_mJ_per_m2": {"r2SCAN": 709, "PBEsol": 720, "RPBE": 630}, "agreement": "The methods agree on the sign. They span 90, or 13% of their mean size.", "at_the_fault_r2SCAN": {"on_the_coarser_mesh_mJ_per_m2": 668, "expansion_along_the_normal_ang": 0.07, "bonds_across_a_plane": {"Ir–Ir": {"count": 24.0, "mean_ang": 2.692}}}, "before_the_slip_r2SCAN": {"a_ang": 3.845, "a_over_the_host's": 1.0, "bonds_in_the_cell": {"Ir–Ir": {"count": 432.0, "mean_ang": 2.719}}, "mean_bader_charges_e": {"Ir": 0.0}, "cell_ang": [[8.157, -4.709, 0.0], [0.0, 9.419, 0.0], [0.0, 0.0, 13.32]], "atoms_ang": ["Ir 1.359 0.785 1.110", "Ir 2.719 3.140 1.110", "Ir 4.078 0.785 1.110", "Ir 5.438 3.140 1.110", "Ir 6.797 0.785 1.110", "Ir 0.000 7.849 1.110", "Ir 1.359 5.494 1.110", "Ir 2.719 -1.570 1.110", "Ir 4.078 5.494 1.110", "Ir 5.438 -1.570 1.110", "Ir 6.797 -3.925 1.110", "Ir 0.000 3.140 1.110", "Ir 2.719 1.570 3.330", "Ir 4.078 3.925 3.330", "Ir 5.438 1.570 3.330", "Ir 6.797 3.925 3.330", "Ir 0.000 6.279 3.330", "Ir 1.359 -0.785 3.330", "Ir 2.719 6.279 3.330", "Ir 4.078 -0.785 3.330", "Ir 5.438 -3.140 3.330", "Ir 6.797 -0.785 3.330", "Ir 0.000 1.570 3.330", "Ir 1.359 3.925 3.330", "Ir 0.000 0.000 5.550", "Ir 1.359 2.355 5.550", "Ir 2.719 0.000 5.550", "Ir 4.078 2.355 5.550", "Ir 5.438 0.000 5.550", "Ir 6.797 2.355 5.550", "Ir 0.000 4.709 5.550", "Ir 1.359 7.064 5.550", "Ir 2.719 4.709 5.550", "Ir 4.078 -2.355 5.550", "Ir 5.438 4.709 5.550", "Ir 6.797 -2.355 5.550", "Ir 1.359 0.785 7.770", "Ir 2.719 3.140 7.770", "Ir 4.078 0.785 7.770", "Ir 5.438 3.140 7.770", "Ir 6.797 0.785 7.770", "Ir 0.000 7.849 7.770", "Ir 1.359 5.494 7.770", "Ir 2.719 -1.570 7.770", "Ir 4.078 5.494 7.770", "Ir 5.438 -1.570 7.770", "Ir 6.797 -3.925 7.770", "Ir 0.000 3.140 7.770", "Ir 2.719 1.570 9.990", "Ir 4.078 3.925 9.990", "Ir 5.438 1.570 9.990", "Ir 6.797 3.925 9.990", "Ir 0.000 6.279 9.990", "Ir 1.359 -0.785 9.990", "Ir 2.719 6.279 9.990", "Ir 4.078 -0.785 9.990", "Ir 5.438 -3.140 9.990", "Ir 6.797 -0.785 9.990", "Ir 0.000 1.570 9.990", "Ir 1.359 3.925 9.990", "Ir 0.000 0.000 12.210", "Ir 1.359 2.355 12.210", "Ir 2.719 0.000 12.210", "Ir 4.078 2.355 12.210", "Ir 5.438 0.000 12.210", "Ir 6.797 2.355 12.210", "Ir 0.000 4.709 12.210", "Ir 1.359 7.064 12.210", "Ir 2.719 4.709 12.210", "Ir 4.078 -2.355 12.210", "Ir 5.438 4.709 12.210", "Ir 6.797 -2.355 12.210"]}, "run_times": ["r²SCAN relaxation of the perfect crystal, in the DFT code (1 atoms): 14 s on 8 vCPUs (AMD EPYC).", "r²SCAN relaxation and single point of the perfect alloy, in the DFT code (72 atoms): 480 s on 16 vCPUs (AMD EPYC).", "r²SCAN relaxation and single point of the alloy, slipped on one plane, in the DFT code (72 atoms): 639 s on 16 vCPUs (AMD EPYC).", "PBEsol search for the perfect crystal's volume, in the DFT code (1 atoms): 5 s on 8 vCPUs (AMD EPYC).", "PBEsol single points on r²SCAN's structures, in the DFT code, 2 runs (72 atoms): 71 to 88 s each on 16 vCPUs (AMD EPYC).", "RPBE search for the perfect crystal's volume, in the DFT code (1 atoms): 4 s on 8 vCPUs (AMD EPYC).", "RPBE single points on r²SCAN's structures, in the DFT code, 2 runs (72 atoms): 86 to 117 s each on 16 vCPUs (AMD EPYC)."]}